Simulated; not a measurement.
{"material": "P-3m1 CaZn₂As₂(0001) on R-3 CrGeTe₃(0001)", "family": "junctions of semiconductors and insulators", "design": {"substrate": "CrGeTe3", "film": "CaZn2As2", "fit": 1}, "method": "One abrupt interface between two stoichiometric slabs in vacuum, at 0 K, with the film strained to the substrate. Indices are on the axes of each space group's standard setting. Each crystal was relaxed beforehand in r²SCAN+rVV10 in VASP. The learned potential PET-MAD ranked its faces and endings, and with D3 chose the arrangement, and but for magnetic metals and some other magnets set the film's thinning and inner displacements and each slab's far face, which DFT holds as they are. r²SCAN+rVV10 in our DFT code (PAW, 480 eV, dipole correction) relaxed up to 6 Å on each side of the interface, and the same atoms of each slab alone, for up to three pairs of endings. The values are those of the pair with the highest work of separation less the cost of its two cuts, which is the potential's less what the bare slabs gain in DFT. Band edges are those of the unstrained bulk crystals in HSE06, plus any spin–orbit shift, lined up by the atoms' potentials in each slab's middle, and followed to the interface along any field there. The spin–orbit shifts of CrGeTe₃ are HSE06's own, on that build. They're how far the whole zone's edges move, against the mean potential, when the coupling is turned on. The spin–orbit shifts of CaZn₂As₂ are from r²SCAN in VASP.", "check_against_measurements": {"summary": "The valence offsets were compared with published measurements on 103 pairs, whatever face was measured, and the conduction offsets on 40, many of them derived from measured gaps. They were 0.91 and 0.93 eV off (root mean square). Half of the valence offsets were within 0.38 eV, but 19 missed by over 1 eV, and the worst by 3.9 eV. Sorted afterwards, those with a face that is said to be made neutral by a partly filled plane, or with a warning of a field, did no better than predicting no change, and those with a gap of over 6 eV were about 1.2 eV off. The work and the dipole are unchecked. About a fifth of the library was added after this comparison: most of its magnets, ordered alloys and semimetals, every crystal of over 24 atoms, and those with Pr, Nd or a noble gas.", "properties": {"valence offset": {"bar": "missed, with a mean error in a change of 0.92 eV, against a bar of 0.35 and 1.76 for predicting no change", "least_change_taken_as_resolved": "0.95 eV"}, "conduction offset": {"bar": "missed, with a mean error in a change of 0.70 eV, against a bar of 0.35 and 1.42 for predicting no change", "least_change_taken_as_resolved": "0.95 eV"}}}, "known_limit": "Our DFT code often warns that a k-mesh, which is shifted off Γ, lacks the crystal's symmetry. For 107 bulk crystals with that warning, the HSE06 gaps were within 0.1 eV of VASP's. Its effect on the slabs is untested.", "warnings": ["HSE06 can miss a magnet's gap by over 1 eV. It makes those of iron(III)'s and chromium(III)'s oxides too wide, and those of manganese(II)'s compounds too narrow.", "Nothing tests how far the two crystals would react in time, or whether this interface could be grown. Other faces, endings or oxygen contents can give very different values."], "caution": "Some of these results are doubtful; see the notes after them.", "substrate": {"formula": "CrGeTe3", "space_group": "R-3", "lattice_lengths_A": [6.875, 6.875, 20.793], "face": "(0001)", "cells_in_the_ending": 1, "outer_planes_before_relaxing": "Te₃, Ge at 0.5 Å, Cr₂ at 1.7 Å, Ge at 2.9 Å", "on_the_relaxed_bare_face": "each element's outermost atom lies at a depth of 0.0 Å for Te, 0.5 Å for Ge and 1.7 Å for Cr", "hse06_gap_eV": 0.55, "r2scan_rvv10_gap_without_spin_orbit_coupling_eV": 0.65, "spin_orbit_coupling_included": true, "bare_ionisation_energy_eV": 5.11, "bare_electron_affinity_eV": 4.56}, "film": {"formula": "CaZn2As2", "space_group": "P-3m1", "lattice_lengths_A": [4.134, 4.134, 6.963], "face": "(0001)", "cells_in_the_ending": 1, "outer_planes_before_relaxing": "Zn, As at 0.8 Å, Ca at 2.6 Å", "on_the_relaxed_bare_face": "each element's outermost atom lies at a depth of 0.0 Å for Zn, 0.5 Å for As and 2.4 Å for Ca", "note": "The lattice lengths are the unstrained crystal's, and the bare levels the strained film's.", "hse06_gap_eV": 1.21, "r2scan_rvv10_gap_without_spin_orbit_coupling_eV": 0.89, "spin_orbit_coupling_included": true, "bare_ionisation_energy_eV": 4.33, "bare_electron_affinity_eV": 3.11}, "fit": "3 cells of CaZn₂As₂(0001) on 1 of CrGeTe₃(0001), with [1-100] along [2-1-10], in 40.9 Å² and 100 atoms; the film is strained by −4.0% and −4.0% in the plane and +2.5% along its normal", "values": {"valence_offset_eV": 0.3, "conduction_offset_eV": 0.96, "work_of_separation_J_per_m2": 0.64, "shortest_distance_across_A": 2.8, "interface_dipole_eV": -0.49, "alignment": "staggered (type II), with the lower conduction edge in CrGeTe₃ and the higher valence edge in CaZn₂As₂"}, "standard_errors": {"valence_offset_eV": 0.2, "conduction_offset_eV": 0.2, "interface_dipole_eV": 0.2}, "definitions": {"valence_offset_eV": "The film's valence edge less the substrate's.", "conduction_offset_eV": "The film's conduction edge less the substrate's.", "work_of_separation_J_per_m2": "The energy to part the interface into two relaxed slabs, with the film still strained.", "shortest_distance_across_A": "The shortest distance between an atom of the substrate and one of the film.", "interface_dipole_eV": "How far joining raises the film's levels against the substrate's, from where a common vacuum level puts them.", "standard_errors": "Rough allowances for tied endings, a field in a slab, charge in r²SCAN's bands or a semimetal's gap on the k-mesh. They aren't statistical, and leave out the method's own error."}, "search": ["the learned potential PET-MAD, with D3's dispersion, relaxed 32 placings, and has a work of separation of 0.73 J/m² for this one", "CrGeTe₃ ends, before relaxing and in one cell of its face, in Te₃, Ge at 0.5 Å, Cr₂ at 1.7 Å, Ge at 2.9 Å", "CaZn₂As₂ ends, before relaxing and in one cell of its face, in Zn, As at 0.8 Å, Ca at 2.6 Å", "the potential has no spin, and was given Al in place of Cr", "in the search, magnetic CrGeTe₃ kept its bulk's structure throughout"], "other_endings": [], "bonding": "shortest distance across 2.80 Å (Zn–Te, the film's atom first); contacts within 1.17 times their covalent radii and 0.7 Å of both atoms' shortest: Zn–Te 7.3 per nm² at 2.80 Å", "magnetism": ["bulk CrGeTe₃ is ferromagnetic, with 3.3 µB on Cr and 3.0 µB for each formula unit, which came lowest from 8 collinear starts in VASP's r²SCAN before it was relaxed, though another nearly ties with it; longer and non-collinear orders weren't tried, and the real crystal's may differ", "in our DFT code's spheres, which differ from VASP's, its magnetic atoms nearest the interface have 3.1 to 3.2 µB on Cr, against 3.2 µB on Cr at the bare face; inside the slab they have 3.2 µB on Cr", "CrGeTe₃'s spin–orbit shifts are for one arbitrary direction of its spins", "with spins started as in the bulk, the joined cell has 23.8 µB, and its parts 24.0"], "moments_of_the_structures_atoms_bohr_magnetons": [-0.09, -0.09, -0.09, 0.03, 3.2, 3.19, 0.03, -0.09, -0.09, -0.09, -0.09, -0.09, -0.09, 0.03, 3.2, 3.2, 0.03, -0.09, -0.09, -0.09, -0.09, -0.09, -0.09, 0.03, 3.21, 3.2, 0.03, -0.09, -0.09, -0.09, -0.1, -0.1, -0.1, 0.0, 3.14, 3.15, 0.01, -0.07, -0.07, -0.07, 0.0, -0.0, -0.0, -0.0, -0.0, -0.0, -0.0, -0.0, -0.0, -0.0, -0.0, -0.0, -0.0, -0.0, -0.0, -0.0, -0.0, -0.0, -0.01, -0.0, 0.0, -0.0, -0.0, -0.0, -0.0, -0.0, -0.0, -0.0, -0.0, -0.0, -0.0, -0.0, -0.0, -0.0, -0.0, -0.0, -0.0, -0.0, -0.01, -0.0, 0.0, -0.0, -0.0, -0.0, -0.0, -0.0, -0.0, -0.0, -0.0, -0.0, -0.0, -0.0, -0.0, -0.0, -0.0, -0.0, -0.0, -0.0, -0.01, -0.0], "structure": {"cell_A": [[6.875, 0.0, 0.0], [3.438, 5.954, 0.0], [0.0, 0.0, 67.2]], "symbols": "Te Te Te Ge Cr Cr Ge Te Te Te Te Te Te Ge Cr Cr Ge Te Te Te Te Te Te Ge Cr Cr Ge Te Te Te Te Te Te Ge Cr Cr Ge Te Te Te Zn As Ca As Zn Zn As Ca As Zn Zn As Ca As Zn Zn As Ca As Zn Zn As Ca As Zn Zn As Ca As Zn Zn As Ca As Zn Zn As Ca As Zn Zn As Ca As Zn Zn As Ca As Zn Zn As Ca As Zn Zn As Ca As Zn", "substrate_atoms": 40, "positions_from_the_learned_potential_A": [[2.15, 0.2, 6.9], [5.62, 1.76, 6.9], [2.54, 3.99, 6.9], [6.88, 3.97, 7.43], [3.44, 1.98, 8.6], [6.88, 0.0, 8.64], [6.88, 3.97, 9.81], [1.29, 1.78, 10.35], [4.69, 0.22, 10.35], [4.34, 3.95, 10.35], [9.03, 4.17, 13.83], [5.62, 5.73, 13.83], [5.97, 2.0, 13.83], [3.44, 1.98, 14.36], [3.44, 5.95, 15.53], [6.88, 3.97, 15.57], [3.44, 1.98, 16.74], [8.16, 5.75, 17.28], [4.69, 4.19, 17.28], [7.78, 1.96, 17.28], [5.59, 2.19, 20.76], [2.19, 3.75, 20.76], [2.54, 0.02, 20.76], [3.44, 5.95, 21.29], [6.88, 3.97, 22.46], [3.44, 1.98, 22.51], [3.44, 5.95, 23.68], [4.72, 3.77, 24.21], [8.13, 2.21, 24.21], [7.78, 5.93, 24.21], [2.15, 0.2, 27.69], [5.62, 1.76, 27.69], [2.54, 3.99, 27.69], [6.88, 3.97, 28.22], [3.44, 1.98, 29.39], [6.88, 0.0, 29.44], [6.88, 3.97, 30.61], [1.29, 1.78, 31.14], [4.69, 0.22, 31.14], [4.34, 3.95, 31.14], [5.73, 1.97, 60.3], [8.02, 5.94, 59.85], [3.44, 5.94, 57.87], [5.73, 1.97, 56.03], [8.02, 5.94, 55.21], [5.73, 1.97, 53.43], [8.02, 5.94, 52.6], [3.43, 5.94, 50.75], [5.73, 1.97, 48.9], [8.02, 5.94, 48.07], [5.73, 1.97, 46.3], [8.02, 5.94, 45.46], [3.43, 5.94, 43.62], [5.73, 1.97, 41.77], [8.02, 5.94, 40.93], [5.73, 1.97, 39.16], [8.02, 5.94, 38.35], [3.43, 5.95, 36.45], [5.73, 1.99, 34.63], [4.59, 0.01, 33.95], [2.29, 3.96, 60.3], [1.14, 1.97, 59.85], [3.44, 1.97, 57.87], [2.29, 3.95, 56.03], [1.14, 1.97, 55.21], [2.29, 3.96, 53.43], [1.14, 1.97, 52.6], [3.43, 1.97, 50.75], [2.29, 3.95, 48.9], [1.14, 1.97, 48.07], [2.29, 3.96, 46.3], [1.14, 1.97, 45.46], [3.43, 1.97, 43.62], [2.29, 3.95, 41.77], [1.14, 1.97, 40.93], [2.29, 3.96, 39.16], [1.15, 1.97, 38.36], [3.43, 1.98, 36.44], [9.14, 3.96, 34.63], [1.15, 1.95, 33.95], [5.73, 5.94, 60.3], [4.58, 3.96, 59.85], [6.87, 3.96, 57.87], [5.73, 5.94, 56.03], [4.58, 3.95, 55.21], [5.73, 5.94, 53.43], [4.58, 3.96, 52.6], [6.87, 3.96, 50.75], [5.73, 5.94, 48.9], [4.58, 3.95, 48.07], [5.73, 5.94, 46.3], [4.58, 3.96, 45.46], [6.87, 3.96, 43.62], [5.73, 5.94, 41.77], [4.58, 3.95, 40.93], [5.73, 5.94, 39.16], [4.58, 3.96, 38.35], [6.87, 3.96, 36.47], [5.73, 5.92, 34.63], [4.55, 3.96, 33.95]], "relaxed_positions_A": [[2.15, 0.2, 6.9], [5.62, 1.76, 6.9], [2.54, 3.99, 6.9], [6.88, 3.97, 7.43], [3.44, 1.98, 8.6], [6.88, 0.0, 8.64], [6.88, 3.97, 9.81], [1.29, 1.78, 10.35], [4.69, 0.22, 10.35], [4.34, 3.95, 10.35], [9.03, 4.17, 13.83], [5.62, 5.73, 13.83], [5.97, 2.0, 13.83], [3.44, 1.98, 14.36], [3.44, 5.95, 15.53], [6.88, 3.97, 15.57], [3.44, 1.98, 16.74], [8.16, 5.75, 17.28], [4.69, 4.19, 17.28], [7.78, 1.96, 17.28], [5.59, 2.19, 20.76], [2.19, 3.75, 20.76], [2.54, 0.02, 20.76], [3.44, 5.95, 21.29], [6.88, 3.97, 22.46], [3.44, 1.98, 22.51], [3.44, 5.95, 23.68], [4.72, 3.77, 24.21], [8.13, 2.21, 24.21], [7.78, 5.93, 24.21], [2.14, 0.23, 27.7], [5.6, 1.74, 27.71], [2.57, 3.98, 27.71], [6.87, 3.97, 28.15], [3.43, 1.98, 29.43], [6.88, -0.0, 29.45], [6.87, 3.97, 30.54], [1.26, 1.79, 31.14], [4.69, 0.19, 31.13], [4.36, 3.96, 31.13], [5.72, 1.97, 60.32], [8.02, 5.94, 59.86], [3.43, 5.94, 57.89], [5.73, 1.97, 56.05], [8.02, 5.94, 55.22], [5.73, 1.97, 53.45], [8.02, 5.94, 52.61], [3.43, 5.94, 50.77], [5.73, 1.97, 48.92], [8.02, 5.94, 48.08], [5.73, 1.97, 46.31], [8.02, 5.94, 45.48], [3.43, 5.94, 43.63], [5.73, 1.97, 41.78], [8.02, 5.94, 40.95], [5.73, 1.97, 39.17], [8.02, 5.94, 38.36], [3.43, 5.94, 36.46], [5.73, 1.99, 34.62], [4.58, 0.01, 33.92], [2.29, 3.95, 60.32], [1.14, 1.97, 59.86], [3.43, 1.97, 57.89], [2.29, 3.95, 56.05], [1.14, 1.97, 55.22], [2.29, 3.96, 53.45], [1.14, 1.97, 52.61], [3.43, 1.97, 50.77], [2.29, 3.95, 48.92], [1.14, 1.97, 48.08], [2.29, 3.96, 46.31], [1.14, 1.97, 45.48], [3.43, 1.97, 43.63], [2.29, 3.95, 41.78], [1.14, 1.97, 40.95], [2.29, 3.96, 39.17], [1.14, 1.97, 38.36], [3.43, 1.97, 36.46], [9.14, 3.96, 34.62], [1.15, 1.96, 33.93], [5.72, 5.94, 60.32], [4.58, 3.96, 59.86], [6.87, 3.96, 57.89], [5.73, 5.94, 56.05], [4.58, 3.95, 55.22], [5.73, 5.94, 53.45], [4.58, 3.95, 52.61], [6.87, 3.95, 50.77], [5.73, 5.94, 48.92], [4.58, 3.95, 48.08], [5.73, 5.94, 46.31], [4.58, 3.95, 45.48], [6.87, 3.95, 43.63], [5.73, 5.94, 41.78], [4.58, 3.95, 40.95], [5.73, 5.94, 39.17], [4.58, 3.96, 38.36], [6.87, 3.96, 36.48], [5.73, 5.93, 34.62], [4.55, 3.96, 33.92]], "largest_force_eV_per_A": 0.058}, "notes_on_the_results": {"warnings": ["In r²SCAN's narrower gaps the two crystals' bands overlap, so charge that passes between them may make the offsets too small.", "The comparison with measurements had no search of the whole zone, and took every spin–orbit shift from r²SCAN, so it doesn't test how the edges of CrGeTe₃ are found here."]}, "run_times": ["structure search with the learned potential PET-MAD and D3 (100 atoms): 119 s on 16 vCPUs (AMD EPYC).", "r²SCAN+rVV10 potentials and edges of a bulk crystal in our DFT code, 2 runs (5 to 10 atoms): 8 to 16 s each on 16 vCPUs (AMD EPYC, Intel Xeon).", "HSE06 band edges of a bulk crystal in our DFT code, 2 runs (5 to 10 atoms): 12 to 57 s each on 16 vCPUs (Intel Xeon).", "r²SCAN+rVV10 relaxation of a slab in our DFT code, 3 runs (40 to 100 atoms): 64 to 2,097 s each on 16 vCPUs (AMD EPYC, Intel Xeon).", "r²SCAN+rVV10 single point of a slab in our DFT code, 3 runs (40 to 100 atoms): 40 to 1,028 s each on 16 vCPUs (AMD EPYC, Intel Xeon).", "HSE06 band edges of CrGeTe₃, at listed points and over the zone, in our DFT code (10 atoms): 70 s on 16 vCPUs (AMD EPYC).", "HSE06 band edges of CrGeTe₃ over the zone, without and with spin–orbit coupling, each started from r²SCAN, in our DFT code (10 atoms): 4,321 s on 16 vCPUs (Intel Xeon).", "HSE06 band edges of CaZn₂As₂, at listed points and over the zone, in our DFT code (5 atoms): 13 s on 16 vCPUs (AMD EPYC)."]}